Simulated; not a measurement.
{"formula": "AuRh2S4", "space_group": "Fd-3m", "property": "orbital make-up of the electronic states", "method": {"name": "r²SCAN, with Löwdin's projections of the states", "program": "our DFT code", "known_error": "In our tests on 61 crystals, our DFT code and VASP agreed within 0.05 eV on a centre and 1 point on a share nine times in ten, but another choice of orbitals often changes a share by 10 to 60% of itself, and typically moves a centre by 0.1 eV, or by 0.3 for an early metal's d and 0.7 for a metal's p."}, "notes": ["Our DFT code projects the states on free atoms' orbitals, made orthogonal by Löwdin's method, and our own script averages over energy, so counts and shares are approximate.", "A shell's centre is the mean energy of the middle 80% of its filled states, over all its element's atoms, and its marks are the means around their 10% and 90% points. Its count includes its share of the bonds, so a formally empty shell has one too.", "Energies are from the Fermi level, and states are counted down to −12 eV, or −17 for S 3p. A shell may have gaps between its marks, so its centre is a mean and needn't be a level. Weight in a distant band can pull a mark far out, and the centre too.", "Densities of states are of both spins, and are converged to about 5%, except beside narrow peaks and in dips. Those at the Fermi level are averaged over about 0.1 eV, so beside a steep edge they take in its tail.", "The rest of the states lies in shells that aren't named, such as most elements' outer s, or in no orbital, as between the atoms. Most metals' empty p shells aren't projected on, so their neighbours' counts and shares take in part of that weight.", "These states are calculated without spin–orbit coupling, which would split Au 5d."], "structure": {"origin_choice": 2, "cell": {"a": 10.034}, "sites": [["Au", "8a", 0.125, 0.125, 0.125], ["Rh", "16d", 0.5, 0.5, 0.5], ["S", "32e", 0.2646, 0.2646, 0.2646]], "relaxed_in": "r²SCAN", "starting_structure": "a guess, made by putting other elements into another crystal's structure, and relaxing or resizing it with learned potentials"}, "values": {"filled_shells": {"Au 5d": {"electrons_per_atom": 9.5, "centre_eV": -4.05, "lower_mark_eV": -5.9, "upper_mark_eV": -1.7}, "Rh 4d": {"electrons_per_atom": 7.8, "centre_eV": -2.83, "lower_mark_eV": -5.7, "upper_mark_eV": -0.9}, "S 3p": {"electrons_per_atom": 4.4, "centre_eV": -4.07, "lower_mark_eV": -6.4, "upper_mark_eV": -0.9}}, "states_at_the_fermi_level_per_eV_per_atom": 0.77, "mean_states_per_eV_per_atom_in_ranges_from_the_fermi_level": {"−1.5 to 0 eV": 0.74, "−0.3 to 0 eV": 0.61, "0 to 0.3 eV": 0.47, "0 to 1.5 eV": 0.14}, "shares_at_the_fermi_level_percent": {"S 3p": 58, "Rh 4d": 26, "Au 5d": 13, "the rest": 4}, "states_at_the_fermi_level_per_eV_per_atom_of_its_element": {"Au 5d": 0.69, "Rh 4d": 0.69, "S 3p": 0.77}}, "ground_state": {"method": "r²SCAN", "program": "our DFT code", "energy_above_hull_meV_per_atom": 70, "magnetic_order": "none"}, "notes_on_the_results": {"notes": ["Within 1.5 eV of the Fermi level the density of states, per eV and atom and averaged over about 0.1 eV, is highest (1.45) at the lower end of that range. Unaveraged, it is under 0.002, as in a gap or a very light band, from about +0.17 to +1.02 eV."]}, "run_times": {"this_property": ["Our DFT code, r²SCAN single point with density of states (14 atoms, 6×6×6 k-mesh, 12×12×12 k-mesh for the density of states): 12 s on 16 vCPUs (AMD EPYC)."]}}